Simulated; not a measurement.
{"formula": "InSb4F13", "space_group": "I-4", "property": "phonon spectrum", "method": {"name": "harmonic phonons by finite displacements in r²SCAN", "program": "Our DFT code for the forces and phonopy 4.13 for the interpolation, with our own scripts for the force constants and sums", "known_error": "In our tests of r²SCAN, 11 of 136 crystals with a measured structure had an imaginary mode, and in 7 crystals whose lowest mode was at 20i to 73i cm⁻¹, VASP's lay within 9 cm⁻¹ of it."}, "notes": ["The LO–TO splitting is from Born charges and ε∞ found by perturbation theory in our DFT code with r²SCAN.", "The optical frequencies at Γ are without the shift of the longitudinal modes.", "The zone's boundary is listed only where a wave doubles the cell.", "A negative frequency is an imaginary one.", "Wavevectors q are in the reciprocal axes of the conventional cell. After ≡ comes the shortest equivalent one.", "The values leave out spin–orbit coupling.", "The remaining notes are on the crystal's structure and ground state.", "The gap of a halide in r²SCAN is typically 25 to 35% too narrow, by our tests."], "caution": "Some of these results are doubtful; see the notes after them.", "values": {"has_imaginary_modes": null, "highest_frequency_cm-1": 582, "optical_frequencies_at_gamma_cm-1": [15, 38, 38, 58, 58, 58, 62, 77, 79, 79, 87, 96, 109, 110, 112, 112, 121, 121, 129, 131, 141, 141, 147, 174, 177, 177, 188, 230, 233, 233, 240, 245, 245, 250, 256, 262, 285, 285, 298, 443, 443, 447, 470, 480, 489, 493, 493, 533, 552, 552, 575], "highest_longitudinal_frequency_at_gamma_cm-1": 582, "frequencies_at_zone_boundary_cm-1": {"q = (1/2, 1/2, 0)": [-6, 29, 32, 34, 46, 49, 54, 56, 65, 67, 72, 76, 79, 84, 97, 100, 107, 113, 114, 124, 130, 130, 134, 135, 151, 159, 163, 172, 177, 200, 232, 236, 238, 243, 250, 251, 255, 263, 276, 284, 292, 293, 436, 451, 465, 470, 482, 490, 499, 516, 543, 546, 567, 581], "q = (1/2, 0, 1/2)": [23, 29, 32, 32, 43, 46, 55, 60, 62, 68, 71, 76, 82, 91, 100, 102, 109, 111, 115, 118, 120, 127, 129, 138, 145, 159, 161, 175, 178, 200, 230, 232, 237, 241, 252, 255, 260, 264, 276, 285, 292, 300, 442, 447, 452, 463, 486, 490, 499, 514, 539, 558, 565, 575], "q = (0, 0, 1) ≡ (1, 0, 0)": [29, 29, 39, 42, 45, 45, 59, 59, 66, 67, 72, 72, 76, 93, 97, 98, 102, 102, 114, 118, 118, 134, 137, 137, 144, 156, 169, 182, 186, 186, 233, 233, 237, 244, 248, 260, 260, 260, 285, 285, 292, 293, 440, 440, 457, 469, 492, 492, 504, 512, 551, 552, 568, 568]}, "dispersion_cm-1": {"(ζ, 0, 0)": {"ζ = 0": [0, 0, 0, 15, 38, 49, 57, 58, 62, 63, 77, 79, 85, 87, 96, 109, 110, 112, 118, 121, 123, 129, 131, 141, 147, 151, 174, 177, 188, 194, 230, 233, 236, 240, 245, 250, 256, 262, 274, 285, 289, 298, 443, 447, 470, 477, 480, 489, 493, 512, 533, 552, 575, 577], "ζ = 1/2*": [18, 23, 29, 37, 40, 47, 55, 57, 63, 67, 74, 76, 80, 89, 92, 103, 104, 110, 113, 121, 128, 129, 135, 136, 144, 158, 170, 177, 184, 189, 232, 233, 238, 243, 250, 252, 259, 263, 276, 282, 291, 297, 439, 446, 462, 471, 485, 492, 499, 514, 541, 551, 572, 573], "ζ = 1": [29, 29, 39, 42, 45, 45, 59, 59, 66, 67, 72, 72, 76, 93, 97, 98, 102, 102, 114, 118, 118, 134, 137, 137, 144, 156, 169, 182, 186, 186, 233, 233, 237, 244, 248, 260, 260, 260, 285, 285, 292, 293, 440, 440, 457, 469, 492, 492, 504, 512, 551, 552, 568, 568]}, "(ζ, ζ, 0)": {"ζ = 0": [0, 0, 0, 15, 38, 49, 57, 58, 62, 63, 77, 79, 85, 87, 96, 109, 110, 112, 118, 121, 123, 129, 131, 141, 147, 151, 174, 177, 188, 194, 230, 233, 236, 240, 245, 250, 256, 262, 274, 285, 289, 298, 443, 447, 470, 477, 480, 489, 493, 512, 533, 552, 575, 577], "ζ = 1/4*": [-2, 16, 27, 31, 37, 49, 54, 57, 63, 65, 74, 79, 83, 85, 97, 104, 109, 112, 115, 125, 126, 128, 133, 141, 147, 152, 170, 174, 184, 197, 232, 235, 236, 241, 247, 252, 255, 262, 274, 285, 288, 297, 439, 450, 466, 474, 481, 491, 495, 514, 537, 550, 570, 580], "ζ = 1/2": [-6, 29, 32, 34, 46, 49, 54, 56, 65, 67, 72, 76, 79, 84, 97, 100, 107, 113, 114, 124, 130, 130, 134, 135, 151, 159, 163, 172, 177, 200, 232, 236, 238, 243, 250, 251, 255, 263, 276, 284, 292, 293, 436, 451, 465, 470, 482, 490, 499, 516, 543, 546, 567, 581]}, "(0, 0, ζ)": {"ζ = 0": [0, 0, 0, 38, 38, 57, 57, 58, 62, 74, 79, 79, 87, 88, 97, 110, 112, 112, 113, 121, 121, 131, 136, 141, 141, 147, 177, 177, 188, 225, 233, 233, 240, 242, 245, 245, 251, 256, 262, 285, 285, 299, 443, 443, 451, 470, 489, 493, 493, 533, 545, 552, 552, 582], "ζ = 1/2*": [23, 23, 28, 34, 34, 54, 54, 59, 67, 68, 73, 73, 78, 96, 101, 101, 104, 110, 118, 118, 120, 126, 139, 140, 140, 150, 170, 173, 173, 200, 232, 232, 236, 240, 255, 255, 257, 262, 276, 290, 290, 300, 442, 442, 452, 469, 485, 485, 492, 523, 541, 562, 562, 573], "ζ = 1": [29, 29, 39, 42, 45, 45, 59, 59, 66, 67, 72, 72, 76, 93, 97, 98, 102, 102, 114, 118, 118, 134, 137, 137, 144, 156, 169, 182, 186, 186, 233, 233, 237, 244, 248, 260, 260, 260, 285, 285, 292, 293, 440, 440, 457, 469, 492, 492, 504, 512, 551, 552, 568, 568]}}, "density_of_states": {"bin_width_cm-1": 40, "percent_of_modes": [8, 15, 13, 12, 7, 6, 11, 6, 0, 0, 0, 7, 7, 4, 4], "percent_imaginary": "<0.1"}, "mean_frequency_cm-1": null, "zero_point_energy_meV_per_atom": null, "vibrational_entropy_J_per_K_mol_atoms": null, "isochoric_heat_capacity_J_per_K_mol_atoms": null}, "structure": {"cell": {"a": 9.563, "c": 6.526}, "sites": [["In", "2a", 0, 0, 0], ["Sb", "8g", 0.0228, 0.2999, 0.4968], ["F", "2c", 0, 0.5, 0.25], ["F", "8g", 0.0715, 0.8494, 0.6578], ["F", "8g", 0.082, 0.3686, 0.9022], ["F", "8g", 0.0996, 0.7658, 0.2787]], "relaxed_in": "r²SCAN", "starting_structure": "a guess, made by putting other elements into another crystal's structure, and relaxing or resizing it with learned potentials"}, "ground_state": {"method": "r²SCAN", "program": "our DFT code", "energy_above_hull_meV_per_atom": 44, "magnetic_order": "none"}, "notes_on_the_results": {"notes": ["The force constants are from frozen waves at 4 distinct wavevectors, on a superlattice that is at least 13 Å across. One more wave was calculated, where the interpolation was imaginary. One further wave was calculated apart, and the interpolation doesn't use it.", "It isn't settled whether any mode is imaginary. The lowest calculated mode is 6i cm⁻¹ at q = (1/2, 1/2, 0). That mode's stiffness is within the calculation's noise of zero. It has 46% of its kinetic energy on Sb, 39% on In and 15% on F. In moves furthest.", "The sums over the modes don't count as values, since they need every mode to be real, which is in doubt. With every imaginary mode taken as a real one of the same size, the sums over the zone give a mean frequency of 224 cm⁻¹, a zero-point energy of 41.7 meV per atom, and at 298 K an entropy of 33.0 and a heat capacity of 21.9 J/(K·mol of atoms). The lowest gap in the spectrum runs from 300 to 436 cm⁻¹.", "The dispersion's lines are in the reciprocal axes of the conventional cell, and run from Γ up to the wave that doubles the primitive cell. A point with * is interpolated, which is least sure for the lowest branches, and can make a real mode imaginary. At ζ = 0 the longitudinal modes have their shift for that direction. Here the interpolation may well make the lowest modes too soft."]}, "run_times": {"this_property": ["Our DFT code, r²SCAN single point, 31 runs (18 atoms): from 16 s (32 k-points) to 32 s (96 k-points) on 4 vCPUs (AMD EPYC), summing to 11 min.", "Our DFT code, r²SCAN single point, 149 runs: from 9 s (36 atoms, 16 k-points) to 3.2 min (144 atoms, 12 k-points) on 16 vCPUs, summing to 1.7 h.", "Our DFT code, r²SCAN DFPT permittivity and Born charges with their ground state (18 atoms, 32 k-points, further k-points of its own for the field's response): 13 s on 16 vCPUs (AMD EPYC).", "phonopy, phonon spectrum and thermal properties from given force constants (18 atoms): 10 s on 4 vCPUs (AMD EPYC).", "phonopy, phonon density of states from given force constants (18 atoms): 3 s on 4 vCPUs (AMD EPYC).", "phonopy, phonon dispersion from given force constants (18 atoms): 1 s on 4 vCPUs (AMD EPYC).", "Together these used 29 vCPU-hours."]}}